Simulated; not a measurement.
{"formula": "Cs2H4TeO6", "space_group": "C2/c", "property": "band gap", "method": {"name": "HSE06, without phonons or spin–orbit coupling, but for the values that name the coupling", "program": "dft", "known_error": "In our tests on crystals other than halides to which it gave 4 to 6 eV, HSE06 missed 14 measured band gaps by 0.4 eV on average, nearly always too narrow, and 28 edges of absorption by as much, either way."}, "notes": ["The change that spin–orbit coupling makes to the gap is from HSE06 made self-consistent with it.", "Coordinates of k are in the reciprocal axes of the conventional cell."], "structure": {"cell": {"a": 7.248, "b": 12.221, "c": 9.012, "beta": 98.9}, "sites": [["Cs", "4e", 0, 0.1347, 0.25], ["Cs", "4e", 0, 0.8052, 0.25], ["H", "8f", 0.0396, 0.3779, 0.0262], ["H", "8f", 0.2028, 0.4569, 0.4876], ["Te", "4e", 0, 0.4793, 0.25], ["O", "8f", 0.0923, 0.3596, 0.1324], ["O", "8f", 0.0991, 0.4168, 0.6315], ["O", "8f", 0.2406, 0.4688, 0.3866]], "relaxed_in": "r²SCAN+rVV10", "starting_structure": "a guess, made by putting other elements into another crystal's structure, and relaxing or resizing it with learned potentials"}, "values": {"band_gap_eV": 4.79, "gap_type": "direct", "valence_top_at": "Γ", "conduction_bottom_at": "Γ", "least_direct_gap_eV": 4.79, "band_gap_with_spin_orbit_eV": 4.79, "least_direct_gap_with_spin_orbit_eV": 4.79}, "ground_state": {"method": "r²SCAN+rVV10", "program": "dft", "energy_above_hull_meV_per_atom": 0, "band_gap_eV": 3.59, "band_gap_with_spin_orbit_eV": 3.6, "magnetic_order": "none"}, "notes_on_the_results": {"notes": ["The valence bands are as high at the zone-boundary point k = (0.5, 0.5, 0), to within 0.01 eV."]}, "run_times": {"this_property": ["HSE06 single point with band energies, 2 runs (26 atoms): 12 s (12 k-points, bands at 1 k-point) and 34 s (18 k-points, bands at 5 k-points) on 16 vCPUs (Intel Xeon).", "HSE06+SOC single point with band energies (26 atoms, 12 k-points, bands at 1 k-point): 71 s on 32 vCPUs (Intel Xeon).", "Together these used 50 vCPU-minutes."]}}